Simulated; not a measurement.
{"formula": "TiPd5Ag2", "space_group": "I4/mmm", "property": "orbital make-up of the electronic states", "method": {"name": "r²SCAN, with Löwdin's projections of the states", "program": "our DFT code", "known_error": "In our tests on 61 crystals, our DFT code and VASP agreed within 0.05 eV on a centre and 1 point on a share nine times in ten, but another choice of orbitals often changes a share by 10 to 60% of itself, and typically moves a centre by 0.1 eV, or by 0.3 for an early metal's d and 0.7 for a metal's p."}, "notes": ["Our DFT code projects the states on free atoms' orbitals, made orthogonal by Löwdin's method, and our own script averages over energy, so counts and shares are approximate.", "A shell's centre is the mean energy of the middle 80% of its filled states, over all its element's atoms, and its marks are the means around their 10% and 90% points. Its count includes its share of the bonds, so a formally empty shell has one too.", "Energies are from the Fermi level, and states are counted down to −12 eV, or −17 for Ti 3d. A shell may have gaps between its marks, so its centre is a mean and needn't be a level. Weight in a distant band can pull a mark far out, and the centre too.", "Densities of states are of both spins, and are converged to about 5%, except beside narrow peaks and in dips. Those at the Fermi level are averaged over about 0.1 eV, so beside a steep edge they take in its tail.", "The rest of the states lies in shells that aren't named, such as most elements' outer s, or in no orbital, as between the atoms. Most metals' empty p shells aren't projected on, so their neighbours' counts and shares take in part of that weight."], "values": {"filled_shells": {"Ti 3d": {"electrons_per_atom": 2.6, "centre_eV": -2.75, "lower_mark_eV": -4.9, "upper_mark_eV": -0.5}, "Pd 4d": {"electrons_per_atom": 9.3, "centre_eV": -2.95, "lower_mark_eV": -5.0, "upper_mark_eV": -1.2}, "Ag 4d": {"electrons_per_atom": 9.8, "centre_eV": -4.6, "lower_mark_eV": -5.8, "upper_mark_eV": -2.6}}, "states_at_the_fermi_level_per_eV_per_atom": 0.39, "mean_states_per_eV_per_atom_in_ranges_from_the_fermi_level": {"−1.5 to 0 eV": 0.78, "−0.3 to 0 eV": 0.2, "0 to 0.3 eV": 0.49, "0 to 1.5 eV": 0.74}, "shares_at_the_fermi_level_percent": {"Ti 3d": 35, "Pd 4d": 28, "Ag 4d": 4, "the rest": 33}, "states_at_the_fermi_level_per_eV_per_atom_of_its_element": {"Ti 3d": 1.1, "Pd 4d": 0.17, "Ag 4d": 0.061}}, "structure": {"cell": {"a": 4.008, "c": 15.36}, "sites": [["Ti", "2a", 0, 0, 0], ["Pd", "2b", 0, 0, 0.5], ["Pd", "8g", 0, 0.5, 0.1184], ["Ag", "4e", 0, 0, 0.2511]], "relaxed_in": "r²SCAN", "starting_structure": "a guess, made by putting other elements into a known structure and scaling its cell"}, "ground_state": {"method": "r²SCAN", "program": "our DFT code", "energy_above_hull_meV_per_atom": 7, "magnetic_order": "none"}, "notes_on_the_results": {"notes": ["Within 1.5 eV of the Fermi level the density of states, per eV and atom and averaged over about 0.1 eV, is highest (1.51) at the lower end of that range. Within 1.5 eV of the Fermi level it is lowest (0.18) at −0.15 eV."]}, "run_times": {"this_property": ["Our DFT code, r²SCAN single point with density of states (8 atoms, 9×9×9 k-mesh, 17×17×17 k-mesh for the density of states): 24 s on 16 vCPUs (AMD EPYC)."]}}